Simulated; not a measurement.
{"formula": "YNiCu4", "space_group": "P-6m2", "property": "Bader charges", "method": {"name": "r²SCAN, with Bader's analysis of the density", "program": "our DFT code", "known_error": "In our tests on over 100 crystals, our DFT code's and VASP's mean charges of an element differed by 0.01 e in the median, and by about 0.3 e at most, in perchlorates, where our DFT code's match a calculation with all the electrons."}, "notes": ["A Bader charge is not an oxidation state: in a salt it's usually smaller, and in an alloy it also counts how the atoms share the space.", "Our own script averages the atoms' charges, and gives any maximum of the density on a bond between two like atoms of a non-metal or metalloid to those atoms.", "Electrons between the atoms, as in an electride, count as an atom's unless the density has a maximum there."], "values": {"mean_charges_e": {"Y": 1.73, "Ni": -0.48, "Cu": -0.31}, "mean_basin_volumes_Å3": {"Y": 15.0, "Ni": 14.0, "Cu": 14.1}}, "structure": {"cell": {"a": 4.948, "c": 4.016}, "sites": [["Y", "1a", 0, 0, 0], ["Ni", "1c", "1/3", "2/3", 0], ["Cu", "1e", "2/3", "1/3", 0], ["Cu", "3k", 0.4991, 0.5009, 0.5]], "relaxed_in": "r²SCAN", "starting_structure": "a guess, made by putting other elements into another crystal's structure, and relaxing or resizing it with learned potentials"}, "ground_state": {"method": "r²SCAN", "program": "our DFT code", "energy_above_hull_meV_per_atom": 0, "magnetic_order": "none"}, "run_times": {"this_property": ["Our DFT code, r²SCAN single point with Bader charges (6 atoms, 1,200 k-points): 27 s on 4 vCPUs (AMD EPYC)."]}}